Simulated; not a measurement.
{"material": "R-3 La₄Ti₃O₁₂(0001) on C2/c Nb₂O₅(100)", "family": "junctions of semiconductors and insulators", "design": {"substrate": "Nb2O5", "film": "La4Ti3O12", "fit": 1}, "method": "One abrupt interface between two stoichiometric slabs in vacuum, at 0 K, with the film strained to the substrate. Indices are on the axes of each space group's standard setting. Each crystal was relaxed beforehand in r²SCAN+rVV10 in VASP. The learned potential PET-MAD ranked its faces and endings, and with D3 chose the arrangement, and but for magnetic metals and some other magnets set the film's thinning and inner displacements and each slab's far face, which DFT holds as they are. r²SCAN+rVV10 in our DFT code (PAW, 480 eV, dipole correction) relaxed up to 6 Å on each side of the interface, and the same atoms of each slab alone, for up to three pairs of endings. The values are those of the pair with the highest work of separation less the cost of its two cuts, which is the potential's less what the bare slabs gain in DFT. Band edges are those of the unstrained bulk crystals in HSE06, plus any spin–orbit shift from r²SCAN in VASP, lined up by the atoms' potentials in each slab's middle, and followed to the interface along any field there.", "check_against_measurements": {"summary": "The valence offsets were compared with published measurements on 103 pairs, whatever face was measured, and the conduction offsets on 40, many of them derived from measured gaps. They were 0.91 and 0.93 eV off (root mean square). Half of the valence offsets were within 0.38 eV, but 19 missed by over 1 eV, and the worst by 3.9 eV. Sorted afterwards, those with a face that is said to be made neutral by a partly filled plane, or with a warning of a field, did no better than predicting no change, and those with a gap of over 6 eV were about 1.2 eV off. The work and the dipole are unchecked. About a fifth of the library was added after this comparison: most of its magnets, ordered alloys and semimetals, every crystal of over 24 atoms, and those with Pr, Nd or a noble gas.", "properties": {"valence offset": {"bar": "missed, with a mean error in a change of 0.92 eV, against a bar of 0.35 and 1.76 for predicting no change", "least_change_taken_as_resolved": "0.95 eV"}, "conduction offset": {"bar": "missed, with a mean error in a change of 0.70 eV, against a bar of 0.35 and 1.42 for predicting no change", "least_change_taken_as_resolved": "0.95 eV"}}}, "known_limit": "Our DFT code often warns that a k-mesh, which is shifted off Γ, lacks the crystal's symmetry. For 107 bulk crystals with that warning, the HSE06 gaps were within 0.1 eV of VASP's. Its effect on the slabs is untested.", "warnings": ["Nothing tests how far the two crystals would react in time, or whether this interface could be grown. Other faces, endings or oxygen contents can give very different values."], "substrate": {"formula": "Nb2O5", "space_group": "C2/c", "lattice_lengths_A": [12.77, 4.868, 5.545], "face": "(100)", "cells_in_the_ending": 1, "outer_planes_before_relaxing": "O₂, Nb₂ at 0.8 Å, O₂ at 1.2 Å, O₂ at 2.5 Å", "on_the_relaxed_bare_face": "each element's outermost atom lies at a depth of 0.0 Å for O and 0.8 Å for Nb", "hse06_gap_eV": 4.11, "r2scan_rvv10_gap_without_spin_orbit_coupling_eV": 3.09, "spin_orbit_coupling_included": true, "bare_ionisation_energy_eV": 8.83, "bare_electron_affinity_eV": 4.72}, "film": {"formula": "La4Ti3O12", "space_group": "R-3", "lattice_lengths_A": [5.55, 5.55, 26.082], "face": "(0001)", "cells_in_the_ending": 1, "outer_planes_before_relaxing": "La, O₃ at 0.3 Å, Ti at 1.1 Å, LaO₃ at 2.4 Å", "on_the_relaxed_bare_face": "each element's outermost atom lies at a depth of 0.0 Å for La, 0.0 Å for O and 0.8 Å for Ti", "note": "The lattice lengths are the unstrained crystal's, and the bare levels the strained film's.", "hse06_gap_eV": 4.5, "r2scan_rvv10_gap_without_spin_orbit_coupling_eV": 3.38, "spin_orbit_coupling_included": true, "bare_ionisation_energy_eV": 6.2, "bare_electron_affinity_eV": 1.7}, "fit": "2 cells of La₄Ti₃O₁₂(0001) on 2 of Nb₂O₅(100), with [1-210] along [001], in 54.0 Å² and 198 atoms; the film is strained by +1.3% and −0.1% in the plane and −0.2% along its normal", "values": {"valence_offset_eV": 0.74, "conduction_offset_eV": 1.13, "work_of_separation_J_per_m2": 1.14, "shortest_distance_across_A": 1.91, "interface_dipole_eV": -1.89, "alignment": "staggered (type II), with the lower conduction edge in Nb₂O₅ and the higher valence edge in La₄Ti₃O₁₂"}, "standard_errors": {}, "definitions": {"valence_offset_eV": "The film's valence edge less the substrate's.", "conduction_offset_eV": "The film's conduction edge less the substrate's.", "work_of_separation_J_per_m2": "The energy to part the interface into two relaxed slabs, with the film still strained.", "shortest_distance_across_A": "The shortest distance between an atom of the substrate and one of the film.", "interface_dipole_eV": "How far joining raises the film's levels against the substrate's, from where a common vacuum level puts them."}, "search": ["the learned potential PET-MAD, with D3's dispersion, relaxed 32 placings, and has a work of separation of 1.24 J/m² for this one", "Nb₂O₅ ends, before relaxing and in one cell of its face, in O₂, Nb₂ at 0.8 Å, O₂ at 1.2 Å, O₂ at 2.5 Å", "La₄Ti₃O₁₂ ends, before relaxing and in one cell of its face, in La, O₃ at 0.3 Å, Ti at 1.1 Å, LaO₃ at 2.4 Å"], "other_endings": [], "bonding": "shortest distance across 1.91 Å (O–Nb, the film's atom first); contacts within 1.17 times their covalent radii and 0.7 Å of both atoms' shortest: O–Nb 1.9 per nm² at 1.91 Å, La–O 9.3 per nm² at 2.48–2.80 Å", "structure": {"cell_A": [[0.0, 5.545, 0.0], [-9.736, 0.0, 0.0], [0.0, 0.0, 57.6]], "symbols": "O O Nb Nb O O O O O O Nb Nb O O O O Nb Nb O O O O O O Nb Nb O O O O Nb Nb O O O O O O Nb Nb O O O O Nb Nb O O O O O O Nb Nb O O O O Nb Nb O O O O O O Nb Nb O O O O Nb Nb O O O O O O Nb Nb O O La O O O Ti La O O O Ti O O O La Ti O O O La La O O O Ti La O O O Ti O O O La Ti O O O La La O O O Ti La O O O Ti O O O La Ti O O O La La O O O Ti La O O O Ti O O O La Ti O O O La La O O O Ti La O O O Ti O O O La Ti O O O La La O O O Ti La O O O Ti O O O La Ti O O O La", "substrate_atoms": 84, "positions_from_the_learned_potential_A": [[-4.73, 5.12, 7.04], [-0.14, 2.35, 7.04], [-3.79, 3.54, 7.84], [-1.09, 0.77, 7.84], [-2.54, 2.12, 7.82], [-2.33, 4.9, 7.82], [-0.51, 0.87, 9.63], [-4.36, 3.64, 9.63], [-2.15, 2.78, 10.96], [-2.72, 0.01, 10.96], [-1.18, 1.32, 11.37], [-3.68, 4.09, 11.37], [-0.35, 4.97, 12.17], [-4.52, 2.2, 12.17], [-2.08, 1.14, 13.26], [-2.79, 3.91, 13.26], [-1.26, 4.81, 14.08], [-3.61, 2.03, 14.08], [-0.28, 3.34, 14.46], [-4.59, 0.57, 14.46], [-2.92, 2.5, 15.8], [-1.95, 5.27, 15.8], [-4.59, 4.43, 17.14], [-0.28, 1.66, 17.14], [-3.61, 2.97, 17.52], [-1.26, 0.19, 17.52], [-2.79, 1.09, 18.34], [-2.08, 3.86, 18.34], [-4.52, 2.81, 19.43], [-0.37, 0.04, 19.47], [-3.66, 0.89, 20.18], [-1.19, 3.67, 20.13], [-2.74, 4.98, 20.67], [-2.15, 2.23, 20.65], [-0.36, 4.12, 21.84], [-4.46, 1.46, 21.88], [-2.16, 0.5, 23.27], [-2.68, 3.27, 23.61], [-1.2, 4.42, 23.44], [-3.73, 1.57, 23.56], [-0.33, 2.78, 24.44], [-4.54, 0.09, 24.43], [-9.59, 5.12, 7.04], [-5.01, 2.35, 7.04], [-8.66, 3.54, 7.84], [-5.95, 0.77, 7.84], [-7.41, 2.12, 7.82], [-7.2, 4.9, 7.82], [-5.38, 0.87, 9.63], [-9.22, 3.64, 9.63], [-7.02, 2.78, 10.96], [-7.58, 0.01, 10.96], [-6.05, 1.32, 11.37], [-8.55, 4.09, 11.37], [-5.22, 4.97, 12.17], [-9.38, 2.2, 12.17], [-6.95, 1.14, 13.26], [-7.65, 3.91, 13.26], [-6.13, 4.81, 14.08], [-8.48, 2.03, 14.08], [-5.14, 3.34, 14.46], [-9.46, 0.57, 14.46], [-7.79, 2.5, 15.8], [-6.82, 5.27, 15.8], [-9.46, 4.43, 17.14], [-5.14, 1.66, 17.14], [-8.48, 2.97, 17.52], [-6.13, 0.19, 17.52], [-7.65, 1.09, 18.34], [-6.95, 3.86, 18.34], [-9.38, 2.75, 19.45], [-5.2, 0.02, 19.43], [-8.59, 0.93, 20.42], [-6.08, 3.69, 20.22], [-7.57, 5.0, 20.62], [-7.04, 2.23, 20.65], [-5.48, 4.22, 22.03], [-9.01, 1.21, 22.21], [-7.08, 0.19, 24.29], [-7.5, 3.04, 23.64], [-6.05, 4.18, 23.79], [-8.66, 1.51, 24.25], [-5.06, 2.69, 24.53], [-0.04, 5.4, 24.62], [-2.29, 1.03, 50.56], [-5.13, 2.66, 50.54], [-4.32, 5.42, 50.53], [-2.33, 3.36, 50.55], [-3.93, 3.8, 49.77], [-0.68, 3.81, 48.65], [-2.78, 5.04, 48.43], [-3.42, 2.21, 48.44], [-0.73, 1.4, 48.44], [-2.31, 1.04, 47.3], [-1.8, 2.59, 46.25], [-1.19, 5.37, 46.26], [-3.9, 0.7, 46.24], [-3.93, 3.8, 46.15], [-0.69, 3.81, 44.97], [-4.41, 2.26, 44.15], [-5.05, 4.98, 44.16], [-2.34, 4.18, 44.16], [-2.31, 1.04, 43.86], [-3.94, 3.81, 42.17], [-1.83, 2.59, 41.87], [-1.2, 5.42, 41.86], [-3.91, 0.67, 41.86], [-5.56, 1.04, 41.05], [-2.31, 1.05, 39.87], [-4.45, 2.26, 39.76], [-5.03, 5.03, 39.76], [-2.32, 4.14, 39.75], [-3.93, 3.81, 38.68], [-3.41, 5.36, 37.6], [-2.83, 2.59, 37.6], [-5.55, 3.49, 37.6], [-5.56, 1.03, 37.48], [-2.31, 1.04, 36.3], [-1.17, 2.26, 35.48], [-1.8, 4.98, 35.49], [-3.96, 1.41, 35.49], [-3.93, 3.82, 35.19], [-0.69, 3.81, 33.49], [-3.46, 5.37, 33.2], [-2.82, 2.65, 33.19], [-5.53, 3.45, 33.19], [-2.31, 1.04, 32.38], [-3.94, 3.83, 31.18], [-1.18, 2.25, 31.11], [-1.8, 4.98, 31.15], [-3.96, 1.34, 31.14], [-5.52, 1.1, 29.98], [-4.96, 2.71, 29.12], [-4.5, 5.39, 28.93], [-2.22, 3.47, 28.93], [-2.39, 0.98, 28.68], [-3.99, 3.76, 27.56], [-2.75, 4.83, 26.8], [-3.63, 2.11, 26.89], [-0.77, 1.34, 27.01], [-5.71, 1.01, 26.37], [-7.16, 3.8, 50.56], [-0.26, 5.44, 50.54], [-9.19, 2.65, 50.53], [-7.2, 0.59, 50.55], [-8.79, 1.03, 49.77], [-5.55, 1.04, 48.65], [-7.64, 2.27, 48.43], [-8.29, 4.98, 48.44], [-5.6, 4.17, 48.44], [-7.18, 3.81, 47.3], [-6.67, 5.36, 46.25], [-6.06, 2.6, 46.26], [-8.77, 3.47, 46.24], [-8.8, 1.03, 46.15], [-5.56, 1.04, 44.97], [-9.28, 5.03, 44.15], [-0.18, 2.21, 44.16], [-7.21, 1.41, 44.16], [-7.18, 3.82, 43.86], [-8.81, 1.04, 42.17], [-6.7, 5.37, 41.87], [-6.07, 2.65, 41.86], [-8.77, 3.45, 41.86], [-0.69, 3.81, 41.05], [-7.18, 3.82, 39.87], [-9.32, 5.04, 39.76], [-0.16, 2.26, 39.76], [-7.18, 1.37, 39.75], [-8.8, 1.04, 38.68], [-8.28, 2.59, 37.6], [-7.7, 5.36, 37.6], [-0.68, 0.72, 37.6], [-0.69, 3.8, 37.48], [-7.18, 3.81, 36.3], [-6.04, 5.03, 35.48], [-6.67, 2.21, 35.49], [-8.83, 4.18, 35.49], [-8.8, 1.04, 35.19], [-5.56, 1.04, 33.49], [-8.33, 2.59, 33.2], [-7.69, 5.42, 33.19], [-0.66, 0.67, 33.19], [-7.18, 3.81, 32.38], [-8.8, 1.04, 31.24], [-6.16, 5.03, 31.01], [-6.67, 2.22, 31.13], [-8.82, 4.12, 31.15], [-0.7, 3.79, 30.04], [-0.13, 5.5, 29.14], [-9.23, 2.73, 28.86], [-7.07, 0.96, 28.72], [-7.11, 3.89, 28.86], [-8.9, 0.94, 27.72], [-8.08, 1.87, 26.11], [-8.4, 4.86, 27.08], [-5.66, 4.15, 26.84], [-0.65, 3.71, 26.69]], "relaxed_positions_A": [[-4.73, 5.12, 7.04], [-0.14, 2.35, 7.04], [-3.79, 3.54, 7.84], [-1.09, 0.77, 7.84], [-2.54, 2.12, 7.82], [-2.33, 4.9, 7.82], [-0.51, 0.87, 9.63], [-4.36, 3.64, 9.63], [-2.15, 2.78, 10.96], [-2.72, 0.01, 10.96], [-1.18, 1.32, 11.37], [-3.68, 4.09, 11.37], [-0.35, 4.97, 12.17], [-4.52, 2.2, 12.17], [-2.08, 1.14, 13.26], [-2.79, 3.91, 13.26], [-1.26, 4.81, 14.08], [-3.61, 2.03, 14.08], [-0.28, 3.34, 14.46], [-4.59, 0.57, 14.46], [-2.92, 2.5, 15.8], [-1.95, 5.27, 15.8], [-4.59, 4.43, 17.14], [-0.28, 1.66, 17.14], [-3.61, 2.97, 17.52], [-1.26, 0.19, 17.52], [-2.79, 1.09, 18.34], [-2.08, 3.86, 18.34], [-4.52, 2.82, 19.43], [-0.38, 0.04, 19.45], [-3.68, 0.91, 20.2], [-1.17, 3.68, 20.14], [-2.73, 5.0, 20.67], [-2.15, 2.24, 20.64], [-0.36, 4.14, 21.83], [-4.43, 1.45, 21.9], [-2.17, 0.49, 23.29], [-2.67, 3.27, 23.63], [-1.19, 4.42, 23.45], [-3.72, 1.57, 23.61], [-0.31, 2.82, 24.46], [-4.54, 0.08, 24.45], [-9.59, 5.12, 7.04], [-5.01, 2.35, 7.04], [-8.66, 3.54, 7.84], [-5.95, 0.77, 7.84], [-7.41, 2.12, 7.82], [-7.2, 4.9, 7.82], [-5.38, 0.87, 9.63], [-9.22, 3.64, 9.63], [-7.02, 2.78, 10.96], [-7.58, 0.01, 10.96], [-6.05, 1.32, 11.37], [-8.55, 4.09, 11.37], [-5.22, 4.97, 12.17], [-9.38, 2.2, 12.17], [-6.95, 1.14, 13.26], [-7.65, 3.91, 13.26], [-6.13, 4.81, 14.08], [-8.48, 2.03, 14.08], [-5.14, 3.34, 14.46], [-9.46, 0.57, 14.46], [-7.79, 2.5, 15.8], [-6.82, 5.27, 15.8], [-9.46, 4.43, 17.14], [-5.14, 1.66, 17.14], [-8.48, 2.97, 17.52], [-6.13, 0.19, 17.52], [-7.65, 1.09, 18.34], [-6.95, 3.86, 18.34], [-9.38, 2.76, 19.45], [-5.2, 0.03, 19.43], [-8.6, 0.94, 20.43], [-6.08, 3.71, 20.25], [-7.56, 5.0, 20.62], [-7.03, 2.23, 20.64], [-5.45, 4.21, 22.03], [-9.04, 1.24, 22.17], [-7.08, 0.22, 24.26], [-7.5, 3.05, 23.63], [-6.05, 4.19, 23.8], [-8.64, 1.53, 24.32], [-5.07, 2.69, 24.52], [-0.02, 5.44, 24.6], [-2.3, 1.03, 50.58], [-5.14, 2.67, 50.56], [-4.33, 5.42, 50.55], [-2.34, 3.37, 50.57], [-3.94, 3.81, 49.79], [-0.69, 3.82, 48.67], [-2.79, 5.05, 48.45], [-3.43, 2.22, 48.45], [-0.74, 1.41, 48.46], [-2.32, 1.04, 47.32], [-1.81, 2.59, 46.27], [-1.2, 5.38, 46.28], [-3.91, 0.71, 46.26], [-3.94, 3.81, 46.17], [-0.7, 3.82, 44.99], [-4.43, 2.27, 44.17], [-5.06, 4.99, 44.18], [-2.35, 4.19, 44.18], [-2.32, 1.05, 43.88], [-3.95, 3.82, 42.18], [-1.85, 2.6, 41.89], [-1.21, 5.43, 41.88], [-3.92, 0.68, 41.88], [-5.57, 1.05, 41.07], [-2.32, 1.05, 39.89], [-4.47, 2.27, 39.77], [-5.04, 5.04, 39.77], [-2.33, 4.14, 39.77], [-3.94, 3.82, 38.7], [-3.42, 5.37, 37.62], [-2.85, 2.6, 37.62], [-5.56, 3.5, 37.62], [-5.57, 1.04, 37.5], [-2.33, 1.05, 36.32], [-1.18, 2.27, 35.5], [-1.81, 4.99, 35.51], [-3.97, 1.41, 35.51], [-3.94, 3.82, 35.2], [-0.7, 3.82, 33.51], [-3.47, 5.37, 33.22], [-2.83, 2.65, 33.21], [-5.54, 3.45, 33.21], [-2.32, 1.05, 32.4], [-3.96, 3.83, 31.21], [-1.2, 2.25, 31.09], [-1.81, 4.98, 31.15], [-3.97, 1.34, 31.11], [-5.54, 1.11, 29.99], [-4.97, 2.72, 29.1], [-4.54, 5.43, 28.88], [-2.23, 3.49, 28.92], [-2.41, 1.0, 28.72], [-4.01, 3.77, 27.55], [-2.78, 4.86, 26.79], [-3.63, 2.13, 26.86], [-0.78, 1.35, 27.01], [-5.7, 1.0, 26.44], [-7.17, 3.81, 50.58], [-0.27, 5.44, 50.56], [-9.2, 2.65, 50.55], [-7.21, 0.6, 50.57], [-8.8, 1.04, 49.79], [-5.56, 1.05, 48.67], [-7.66, 2.27, 48.45], [-8.3, 4.99, 48.45], [-5.61, 4.18, 48.46], [-7.19, 3.81, 47.32], [-6.68, 5.36, 46.27], [-6.07, 2.61, 46.28], [-8.78, 3.48, 46.26], [-8.81, 1.04, 46.17], [-5.57, 1.05, 44.99], [-9.29, 5.04, 44.17], [-0.19, 2.21, 44.18], [-7.22, 1.41, 44.18], [-7.19, 3.82, 43.88], [-8.82, 1.04, 42.18], [-6.71, 5.37, 41.89], [-6.08, 2.65, 41.88], [-8.78, 3.45, 41.88], [-0.7, 3.82, 41.07], [-7.19, 3.83, 39.89], [-9.33, 5.04, 39.77], [-0.17, 2.26, 39.77], [-7.19, 1.37, 39.77], [-8.81, 1.05, 38.7], [-8.29, 2.59, 37.62], [-7.71, 5.37, 37.62], [-0.69, 0.72, 37.62], [-0.7, 3.81, 37.5], [-7.19, 3.82, 36.32], [-6.05, 5.04, 35.5], [-6.68, 2.21, 35.51], [-8.84, 4.19, 35.51], [-8.81, 1.05, 35.2], [-5.57, 1.04, 33.51], [-8.34, 2.6, 33.22], [-7.7, 5.43, 33.21], [-0.67, 0.68, 33.21], [-7.19, 3.82, 32.4], [-8.81, 1.04, 31.26], [-6.18, 5.05, 31.0], [-6.67, 2.24, 31.13], [-8.83, 4.12, 31.14], [-0.71, 3.79, 30.07], [-0.15, 5.51, 29.14], [-9.26, 2.75, 28.86], [-7.1, 0.99, 28.73], [-7.12, 3.89, 28.88], [-8.93, 0.94, 27.76], [-8.07, 1.88, 26.11], [-8.41, 4.88, 27.09], [-5.67, 4.14, 26.81], [-0.68, 3.74, 26.73]], "largest_force_eV_per_A": 0.058}, "run_times": ["structure search with the learned potential PET-MAD and D3 (198 atoms): 461 s on 16 vCPUs (AMD EPYC).", "r²SCAN+rVV10 potentials and edges of a bulk crystal in our DFT code, 2 runs (14 to 19 atoms): 8 s each on 16 vCPUs (AMD EPYC, Intel Xeon).", "HSE06 band edges of a bulk crystal in our DFT code (14 atoms): 19 s on 16 vCPUs (Intel Xeon).", "HSE06 band edges of a bulk crystal in our DFT code (19 atoms): 15 s on 60 vCPUs (AMD EPYC).", "r²SCAN+rVV10 relaxation of a slab in our DFT code, 3 runs (84 to 198 atoms): 89 to 1,991 s each on 16 vCPUs (Intel Xeon).", "r²SCAN+rVV10 single point of a slab in our DFT code, 3 runs (84 to 198 atoms): 61 to 460 s each on 16 vCPUs (Intel Xeon)."]}